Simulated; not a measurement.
{"material": "Fddd RuAl₂(001) on Fm-3m Rb₂O(111)", "family": "junctions of semiconductors and insulators", "design": {"substrate": "Rb2O", "film": "RuAl2", "fit": 1}, "method": "One abrupt interface between two stoichiometric slabs in vacuum, at 0 K, with the film strained to the substrate. Indices are on the axes of each space group's standard setting. Each crystal was relaxed beforehand in r²SCAN+rVV10 in VASP. The learned potential PET-MAD ranked its faces and endings, and with D3 chose the arrangement, and but for magnetic metals and some other magnets set the film's thinning and inner displacements and each slab's far face, which DFT holds as they are. r²SCAN+rVV10 in our DFT code (PAW, 480 eV, dipole correction) relaxed up to 6 Å on each side of the interface, and the same atoms of each slab alone, for up to three pairs of endings. The values are those of the pair with the highest work of separation less the cost of its two cuts, which is the potential's less what the bare slabs gain in DFT. Band edges are those of the unstrained bulk crystals in HSE06, plus any spin–orbit shift from r²SCAN in VASP, lined up by the atoms' potentials in each slab's middle, and followed to the interface along any field there.", "check_against_measurements": {"summary": "The valence offsets were compared with published measurements on 103 pairs, whatever face was measured, and the conduction offsets on 40, many of them derived from measured gaps. They were 0.91 and 0.93 eV off (root mean square). Half of the valence offsets were within 0.38 eV, but 19 missed by over 1 eV, and the worst by 3.9 eV. Sorted afterwards, those with a face that is said to be made neutral by a partly filled plane, or with a warning of a field, did no better than predicting no change, and those with a gap of over 6 eV were about 1.2 eV off. The work and the dipole are unchecked. About a fifth of the library was added after this comparison: most of its magnets, ordered alloys and semimetals, every crystal of over 24 atoms, and those with Pr, Nd or a noble gas.", "properties": {"valence offset": {"bar": "missed, with a mean error in a change of 0.92 eV, against a bar of 0.35 and 1.76 for predicting no change", "least_change_taken_as_resolved": "0.95 eV"}, "conduction offset": {"bar": "missed, with a mean error in a change of 0.70 eV, against a bar of 0.35 and 1.42 for predicting no change", "least_change_taken_as_resolved": "0.95 eV"}}}, "known_limit": "Our DFT code often warns that a k-mesh, which is shifted off Γ, lacks the crystal's symmetry. For 107 bulk crystals with that warning, the HSE06 gaps were within 0.1 eV of VASP's. Its effect on the slabs is untested.", "warnings": ["Nothing tests how far the two crystals would react in time, or whether this interface could be grown. Other faces, endings or oxygen contents can give very different values."], "caution": "Some of these results are doubtful; see the notes after them.", "substrate": {"formula": "Rb2O", "space_group": "Fm-3m", "lattice_lengths_A": [6.706, 6.706, 6.706], "face": "(111)", "cells_in_the_ending": 1, "outer_planes_before_relaxing": "Rb, O at 1.0 Å, Rb at 1.9 Å", "on_the_relaxed_bare_face": "each element's outermost atom lies at a depth of 0.0 Å for Rb and 1.1 Å for O", "hse06_gap_eV": 2.75, "r2scan_rvv10_gap_without_spin_orbit_coupling_eV": 1.77, "spin_orbit_coupling_included": true, "bare_ionisation_energy_eV": 2.36, "bare_electron_affinity_eV": -0.39}, "film": {"formula": "RuAl2", "space_group": "Fddd", "lattice_lengths_A": [4.699, 7.963, 8.772], "face": "(001)", "cells_in_the_ending": 1, "outer_planes_before_relaxing": "RuAl₂, RuAl₂ at 2.2 Å", "on_the_relaxed_bare_face": "each element's outermost atom lies at a depth of 0.0 Å for Al and 0.1 Å for Ru", "note": "The lattice lengths are the unstrained crystal's, and the bare levels the strained film's.", "hse06_gap_eV": 0.59, "r2scan_rvv10_gap_without_spin_orbit_coupling_eV": 0.18, "spin_orbit_coupling_included": true, "bare_ionisation_energy_eV": 4.39, "bare_electron_affinity_eV": 3.79}, "fit": "1 cell of RuAl₂(001) on 1 of Rb₂O(111), with [1-10] along [10-1], in 19.5 Å² and 48 atoms; the film is strained by +3.1% and +0.9% in the plane and −0.6% along its normal", "values": {"valence_offset_eV": 0.95, "conduction_offset_eV": -1.2, "work_of_separation_J_per_m2": 0.56, "shortest_distance_across_A": 3.39, "interface_dipole_eV": 2.98, "alignment": "straddling (type I), with the lower conduction edge in RuAl₂ and the higher valence edge in RuAl₂"}, "standard_errors": {}, "definitions": {"valence_offset_eV": "The film's valence edge less the substrate's.", "conduction_offset_eV": "The film's conduction edge less the substrate's.", "work_of_separation_J_per_m2": "The energy to part the interface into two relaxed slabs, with the film still strained.", "shortest_distance_across_A": "The shortest distance between an atom of the substrate and one of the film.", "interface_dipole_eV": "How far joining raises the film's levels against the substrate's, from where a common vacuum level puts them."}, "search": ["the learned potential PET-MAD, with D3's dispersion, relaxed 32 placings, and has a work of separation of 0.61 J/m² for this one", "Rb₂O ends, before relaxing and in one cell of its face, in Rb, O at 1.0 Å, Rb at 1.9 Å", "RuAl₂ ends, before relaxing and in one cell of its face, in RuAl₂, RuAl₂ at 2.2 Å"], "other_endings": [], "bonding": "shortest distance across 3.39 Å (Ru–Rb, the film's atom first); contacts within 1.17 times their covalent radii and 0.7 Å of both atoms' shortest: Ru–Rb 5.1 per nm² at 3.39 Å", "structure": {"cell_A": [[4.742, 0.0, 0.0], [-2.371, 4.106, 0.0], [0.0, 0.0, 57.6]], "symbols": "Rb O Rb Rb O Rb Rb O Rb Rb O Rb Rb O Rb Ru Al Al Ru Al Al Ru Al Al Ru Al Al Ru Al Al Ru Al Al Ru Al Al Ru Al Al Ru Al Al Ru Al Al Ru Al Al", "substrate_atoms": 15, "positions_from_the_learned_potential_A": [[2.38, 1.36, 7.25], [-0.01, 2.74, 8.42], [-2.37, 4.1, 9.36], [0.0, 2.74, 11.33], [0.0, 0.0, 12.31], [2.37, 1.37, 13.28], [0.0, 0.0, 15.21], [2.37, 1.37, 16.18], [0.0, 2.74, 17.15], [2.37, 1.37, 19.08], [0.0, 2.74, 20.05], [2.37, 4.1, 21.12], [0.0, 2.72, 23.14], [-2.37, 4.1, 23.88], [2.38, 1.36, 25.23], [-1.2, 3.38, 50.17], [3.54, 0.61, 50.35], [1.17, 2.06, 50.35], [1.17, 3.39, 48.05], [3.5, 2.03, 48.12], [1.2, 0.64, 48.12], [2.35, 1.33, 45.91], [0.01, 2.68, 45.93], [2.32, 4.09, 45.93], [-0.03, 1.33, 43.76], [-0.06, 4.09, 43.76], [2.38, 2.68, 43.76], [-1.21, 3.39, 41.58], [3.57, 0.63, 41.58], [1.13, 2.04, 41.58], [1.16, 3.39, 39.4], [3.5, 2.04, 39.4], [1.2, 0.63, 39.4], [2.35, 1.33, 37.22], [0.01, 2.68, 37.22], [2.31, 4.09, 37.22], [-0.03, 1.33, 35.04], [-0.06, 4.09, 35.04], [2.38, 2.68, 35.04], [-1.21, 3.39, 32.89], [3.57, 0.63, 32.86], [1.12, 2.03, 32.86], [1.16, 3.39, 30.74], [3.5, 2.04, 30.68], [1.18, 0.62, 30.67], [2.35, 1.34, 28.63], [0.01, 2.73, 28.46], [2.31, 4.05, 28.42]], "relaxed_positions_A": [[2.38, 1.36, 7.25], [-0.01, 2.74, 8.42], [-2.37, 4.1, 9.36], [0.0, 2.74, 11.33], [0.0, 0.0, 12.31], [2.37, 1.37, 13.28], [0.0, 0.0, 15.21], [2.37, 1.37, 16.18], [0.0, 2.74, 17.15], [2.37, 1.37, 19.08], [0.0, 2.74, 20.05], [2.37, 4.1, 21.06], [-0.01, 2.73, 23.09], [-2.38, 4.09, 23.84], [2.37, 1.36, 25.2], [-1.2, 3.39, 50.17], [3.54, 0.61, 50.36], [1.17, 2.07, 50.36], [1.17, 3.39, 48.05], [3.5, 2.03, 48.12], [1.2, 0.65, 48.13], [2.35, 1.34, 45.91], [0.01, 2.68, 45.94], [2.32, 4.1, 45.94], [-0.02, 1.34, 43.76], [-0.06, 4.1, 43.76], [2.38, 2.69, 43.76], [-1.21, 3.39, 41.58], [3.57, 0.63, 41.58], [1.13, 2.04, 41.58], [1.16, 3.39, 39.4], [3.5, 2.05, 39.4], [1.2, 0.63, 39.4], [2.35, 1.34, 37.22], [0.01, 2.68, 37.22], [2.31, 4.1, 37.22], [-0.02, 1.34, 35.04], [-0.06, 4.1, 35.04], [2.38, 2.69, 35.04], [-1.21, 3.39, 32.88], [3.57, 0.63, 32.87], [1.13, 2.04, 32.87], [1.16, 3.39, 30.71], [3.51, 2.05, 30.68], [1.18, 0.63, 30.68], [2.35, 1.34, 28.6], [-0.0, 2.74, 28.46], [2.33, 4.05, 28.44]], "largest_force_eV_per_A": 0.023}, "notes_on_the_results": {"warnings": ["Alone, the slab of Rb₂O has states deep in its gap, as a face that isn't fully reconstructed does. Its bare levels, the dipole and the work may therefore be far from a real surface's, and so may the line-up where the crystals hardly bond.", "Alone, the slab of RuAl₂ has states deep in its gap, as a face that isn't fully reconstructed does. Its bare levels, the dipole and the work may therefore be far from a real surface's, and so may the line-up where the crystals hardly bond.", "The joined cell has next to no gap in r²SCAN, so the offsets depend on how the states there are filled."]}, "run_times": ["structure search with the learned potential PET-MAD and D3 (48 atoms): 110 s on 16 vCPUs (AMD EPYC).", "r²SCAN+rVV10 potentials and edges of a bulk crystal in our DFT code, 2 runs (3 to 6 atoms): 6 to 9 s each on 16 vCPUs (AMD EPYC, Intel Xeon).", "HSE06 band edges of a bulk crystal in our DFT code, 2 runs (3 to 6 atoms): 5 to 12 s each on 16 vCPUs (AMD EPYC, Intel Xeon).", "r²SCAN+rVV10 relaxation of a slab in our DFT code, 3 runs (15 to 48 atoms): 18 to 201 s each on 16 vCPUs (AMD EPYC, Intel Xeon).", "r²SCAN+rVV10 single point of a slab in our DFT code, 3 runs (15 to 48 atoms): 14 to 108 s each on 16 vCPUs (Intel Xeon)."]}